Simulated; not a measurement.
{"formula": "Sc8Ni2Pt", "space_group": "C2/m", "property": "orbital make-up of the electronic states", "method": {"name": "r²SCAN, with Löwdin's projections of the states", "program": "our DFT code", "known_error": "In our tests on 61 crystals, our DFT code and VASP agreed within 0.05 eV on a centre and 1 point on a share nine times in ten, but another choice of orbitals often changes a share by 10 to 60% of itself, and typically moves a centre by 0.1 eV, or by 0.3 for an early metal's d and 0.7 for a metal's p."}, "notes": ["Our DFT code projects the states on free atoms' orbitals, made orthogonal by Löwdin's method, and our own script averages over energy, so counts and shares are approximate.", "A shell's centre is the mean energy of the middle 80% of its filled states, over all its element's atoms, and its marks are the means around their 10% and 90% points. Its count includes its share of the bonds, so a formally empty shell has one too.", "Energies are from the Fermi level, and states are counted down to −12 eV, or −17 for Sc 3d. A shell may have gaps between its marks, so its centre is a mean and needn't be a level. Weight in a distant band can pull a mark far out, and the centre too.", "Densities of states are of both spins, and are converged to about 5%, except beside narrow peaks and in dips. Those at the Fermi level are averaged over about 0.1 eV, so beside a steep edge they take in its tail.", "The rest of the states lies in shells that aren't named, such as most elements' outer s, or in no orbital, as between the atoms. Most metals' empty p shells aren't projected on, so their neighbours' counts and shares take in part of that weight.", "The d shell of Sc is wide enough to take in part of the neighbours' states, so its weight in the filled states and at the Fermi level can be too high.", "These states are calculated without spin–orbit coupling, which would split Pt 5d."], "caution": "The crystal's structure or ground state is in some doubt; see the notes after the results.", "values": {"filled_shells": {"Sc 3d": {"electrons_per_atom": 1.9, "centre_eV": -1.38, "lower_mark_eV": -3.5, "upper_mark_eV": -0.2}, "Ni 3d": {"electrons_per_atom": 8.8, "centre_eV": -2.09, "lower_mark_eV": -2.4, "upper_mark_eV": -1.4}, "Pt 5d": {"electrons_per_atom": 8.9, "centre_eV": -4.01, "lower_mark_eV": -4.2, "upper_mark_eV": -3.5}}, "states_at_the_fermi_level_per_eV_per_atom": 0.67, "mean_states_per_eV_per_atom_in_ranges_from_the_fermi_level": {"−1.5 to 0 eV": 0.78, "−0.3 to 0 eV": 1.05, "0 to 0.3 eV": 0.53, "0 to 1.5 eV": 1.21}, "shares_at_the_fermi_level_percent": {"Sc 3d": 68, "Ni 3d": 7, "Pt 5d": 1, "the rest": 24}, "states_at_the_fermi_level_per_eV_per_atom_of_its_element": {"Sc 3d": 0.62, "Ni 3d": 0.27, "Pt 5d": 0.09}}, "structure": {"cell": {"a": 15.783, "b": 4.68, "c": 6.268, "beta": 108.96}, "sites": [["Sc", "4i", 0.0974, 0, 0.4583], ["Sc", "4i", 0.1736, 0, 0.9762], ["Sc", "4i", 0.3036, 0, 0.6872], ["Sc", "4i", 0.4663, 0, 0.2152], ["Ni", "4i", 0.3177, 0, 0.3006], ["Pt", "2a", 0, 0, 0]], "relaxed_in": "r²SCAN", "starting_structure": "a guess, made by putting other elements into another crystal's structure, and relaxing or resizing it with learned potentials"}, "ground_state": {"method": "r²SCAN", "program": "our DFT code", "energy_above_hull_meV_per_atom": 2, "magnetic_order": "ferromagnetic", "kind_of_order_is_decided_in_this_method": false}, "notes_on_the_results": {"notes": ["Within 1.5 eV of the Fermi level the density of states, per eV and atom and averaged over about 0.1 eV, is highest (2.19) at +1.20 eV. Within 1.5 eV of the Fermi level it is lowest (0.38) at −1.40 eV.", "The remaining notes are on the crystal's structure and ground state.", "The magnetic order is undecided, since the lowest states are too close to rank with confidence. DFT often gives a metal weak moments that the real one lacks, so this one's may not be real."]}, "run_times": {"this_property": ["Our DFT code, r²SCAN single point with density of states (11 atoms, 384 k-points, 2,475-point k-mesh for the density of states, spin-polarised): 2.7 min on 16 vCPUs (AMD EPYC)."]}}